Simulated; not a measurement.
{"formula": "La5Ir3Al2", "space_group": "I2_13", "property": "orbital make-up of the electronic states", "method": {"name": "r²SCAN, with Löwdin's projections of the states", "program": "our DFT code", "known_error": "In our tests on 61 crystals, our DFT code and VASP agreed within 0.05 eV on a centre and 1 point on a share nine times in ten, but another choice of orbitals often changes a share by 10 to 60% of itself, and typically moves a centre by 0.1 eV, or by 0.3 for an early metal's d and 0.7 for a metal's p."}, "notes": ["Our DFT code projects the states on free atoms' orbitals, made orthogonal by Löwdin's method, and our own script averages over energy, so counts and shares are approximate.", "A shell's centre is the mean energy of the middle 80% of its filled states, over all its element's atoms, and its marks are the means around their 10% and 90% points. Its count includes its share of the bonds, so a formally empty shell has one too.", "Energies are from the Fermi level, and states are counted down to −12 eV, or −17 for La 5d and Al 3p. A shell may have gaps between its marks, so its centre is a mean and needn't be a level. Weight in a distant band can pull a mark far out, and the centre too.", "Densities of states are of both spins, and are converged to about 5%, except beside narrow peaks and in dips. Those at the Fermi level are averaged over about 0.1 eV, so beside a steep edge they take in its tail.", "The rest of the states lies in shells that aren't named, such as most elements' outer s, or in no orbital, as between the atoms. Most metals' empty p shells aren't projected on, so their neighbours' counts and shares take in part of that weight.", "The d shell of La is wide enough to take in part of the neighbours' states, so its weight in the filled states and at the Fermi level can be too high.", "The f shell of La is empty in the free atom, so its count is mixed in from other states, and its weight in the filled states and at the Fermi level depends much on the projection.", "These states are calculated without spin–orbit coupling, which would split Ir 5d."], "caution": "The crystal's structure or ground state is in some doubt; see the notes after the results.", "structure": {"cell": {"a": 10.025}, "sites": [["La", "8a", 0.1069, 0.1069, 0.1069], ["La", "12b", 0.438, 0, 0.25], ["Ir", "12b", 0.8656, 0, 0.25], ["Al", "8a", 0.2992, 0.2992, 0.2992]], "relaxed_in": "r²SCAN", "starting_structure": "a guess, made by putting other elements into another crystal's structure, and relaxing or resizing it with learned potentials"}, "values": {"filled_shells": {"La 5d": {"electrons_per_atom": 2.2, "centre_eV": -2.32, "lower_mark_eV": -4.6, "upper_mark_eV": -0.3}, "La 4f": {"electrons_per_atom": 0.2, "centre_eV": -1.97, "lower_mark_eV": -3.4, "upper_mark_eV": -0.2}, "Ir 5d": {"electrons_per_atom": 8.0, "centre_eV": -2.87, "lower_mark_eV": -3.6, "upper_mark_eV": -1.9}, "Al 3p": {"electrons_per_atom": 2.0, "centre_eV": -2.49, "lower_mark_eV": -4.4, "upper_mark_eV": -0.4}}, "states_at_the_fermi_level_per_eV_per_atom": 1.01, "mean_states_per_eV_per_atom_in_ranges_from_the_fermi_level": {"−1.5 to 0 eV": 0.52, "−0.3 to 0 eV": 0.77, "0 to 0.3 eV": 0.95, "0 to 1.5 eV": 0.85}, "shares_at_the_fermi_level_percent": {"La 5d": 54, "Al 3p": 14, "Ir 5d": 12, "La 4f": 6, "the rest": 14}, "states_at_the_fermi_level_per_eV_per_atom_of_its_element": {"La 5d": 1.09, "La 4f": 0.13, "Ir 5d": 0.4, "Al 3p": 0.7}}, "ground_state": {"method": "r²SCAN", "program": "our DFT code", "energy_above_hull_meV_per_atom": 0, "magnetic_order": "ferromagnetic"}, "notes_on_the_results": {"notes": ["Within 1.5 eV of the Fermi level the density of states, per eV and atom and averaged over about 0.1 eV, is highest (1.41) at the upper end of that range. Within 1.5 eV of the Fermi level it is lowest (0.39) at −1.35 eV.", "The remaining notes are on the crystal's structure and ground state.", "DFT often gives a metal weak moments that the real one lacks, so this one's may not be real."]}, "run_times": {"this_property": ["Our DFT code, r²SCAN single point with density of states, 2 runs (20 atoms, 10×10×10 k-mesh for the density of states, spin-polarised): 2.6 min (5×5×5 k-mesh) and 5.6 min (8×8×8 k-mesh) on 16 vCPUs (AMD EPYC)."]}}